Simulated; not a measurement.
{"formula": "Fr3Rb2IO6", "space_group": "C2/m", "property": "band gap", "method": {"name": "HSE06, without phonons or spin–orbit coupling, but for the values that name the coupling", "program": "dft", "known_error": "In our tests on 150 semiconductors to which it gave 1 to 4 eV, HSE06 missed the measured gap by 0.3 eV on average, and was up to about 1 eV too narrow in ionic ones."}, "notes": ["The change that spin–orbit coupling makes to the gap is from HSE06 made self-consistent with it.", "Coordinates of k are in the reciprocal axes of the conventional cell.", "The remaining notes are on the crystal's structure and ground state.", "Nearly all the compounds of Fr from which the hull is built are copies of like elements' compounds, so a missing competing phase is likelier than usual."], "structure": {"cell": {"a": 6.859, "b": 11.946, "c": 6.836, "beta": 107.77}, "sites": [["Fr", "2a", 0, 0, 0], ["Fr", "4g", 0, 0.3292, 0], ["Rb", "4h", 0, 0.167, 0.5], ["I", "2d", 0, 0.5, 0.5], ["O", "4i", 0.3325, 0, 0.6813], ["O", "8j", 0.1702, 0.3868, 0.6638]], "relaxed_in": "r²SCAN", "starting_structure": "a guess, made by putting other elements into another crystal's structure, with its cell estimated from like compounds, by learned potentials and a fit to DFT's volumes"}, "values": {"band_gap_eV": 2.91, "gap_type": "indirect, but nearly direct", "valence_top_at": "zone-boundary point k = (0.5, 0.5, 0)", "conduction_bottom_at": "Γ", "least_direct_gap_eV": 2.94, "least_direct_gap_at": "Γ", "band_gap_with_spin_orbit_eV": 2.91, "gap_type_with_spin_orbit": "indirect", "least_direct_gap_with_spin_orbit_eV": 2.94}, "ground_state": {"method": "r²SCAN", "program": "dft", "energy_above_hull_meV_per_atom": 4, "band_gap_eV": 2.01, "band_gap_with_spin_orbit_eV": 2.03, "magnetic_order": "none"}, "run_times": {"this_property": ["HSE06 single point with band energies, 2 runs (12 atoms): 10 s (18 k-points, bands at 1 k-point) and 13 s (36 k-points, bands at 4 k-points) on 16 vCPUs.", "HSE06+SOC single point with band energies (12 atoms, 18 k-points, bands at 1 k-point): 6.5 min on 32 vCPUs (Intel Xeon).", "Together these used 3.5 vCPU-hours."]}}